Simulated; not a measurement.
{"series": "Selective deposition: RuCpEt(CO)₂ [dicarbonyl(cyclopentadienyl)(ethyl)ruthenium] on a layer of each inhibitor on methylated amorphous SiO₂ (a model of SiOCH), with 2.8 Si–CH₃ and 1.4 OH per nm²", "what_changes": "the inhibitor", "about": "These values are gathered from the members' own records, and the series may have further members that aren't given here. A pair of members is compared in the methods that have both. The methods disagree on it if two put it in opposite orders, each by more than any stated margin, and it's otherwise too close to tell if one is within that margin. Signs are counted likewise. A percentage is null where the mean size is within the margin. Agreement between methods doesn't show that they're right.", "quantities": [{"quantity": "the whole precursor's adsorption energy on the full layer, in eV", "methods_and_checks": ["Plane-wave PAW DFT on slabs in the DFT code. Learned potentials proposed the structures, r²SCAN+rVV10 converged them, and any other method is a single point on those. Energies have no zero-point terms. Each member has the fastest of its searched reactions, by transition-state theory at 250 °C and 10 Pa, so the sort can change along the series. A product can fall back until its by-product leaves, or until a further step uses it up, which is assumed to take a second. An H atom that splits off an arriving molecule on a metal is assumed not to return. The layer is one packing in a small periodic cell, on an ideal slab, and a missing molecule repeats in every cell. A real layer has a range of gaps, and boundaries and dirt, and can spread aside to make room. A co-reactant can also change it, as by hydrolysing a silane's remaining ligands. So these numbers don't say whether a real film grows. No barrier in a layer has been checked against a measurement. Forty cases on layers were searched again, from another seed and with twice the effort. In r²SCAN+rVV10, 76 bound states moved by 0.06 eV on average (5% of the binding), and three were lower by 0.2 to 0.9 eV. 126 reactions' tops moved by 0.15 eV (13% of their mean distance from the gas's level): 12 were lower by 0.2 to 1.3 eV, and 14 higher by 0.2 to 1.0. So the fastest rate at 250 °C moved over a hundredfold on 17 of 75 faces. Both searches share their potentials and their rules for sites, and can miss the same path. These are calculated steps on ideal slabs, and no forecast of whether or where a film grows, even where the methods agree. A rule that we built on such steps called 22 of 50 published cases of selective deposition rightly (44%), where always saying “no selectivity” gets 25."], "members": [{"member": "AcOH [acetic acid]", "r²SCAN+rVV10": -0.59, "rev-vdW-DF2": -0.53, "optB88-vdW": -0.75, "HSE06-D3(BJ)": -0.67, "ωB97M-V": -0.63}, {"member": "SiMe₂(NMe₂)₂ [bis(dimethylamino)dimethylsilane]", "r²SCAN+rVV10": -0.66, "rev-vdW-DF2": -0.59, "optB88-vdW": -0.88, "HSE06-D3(BJ)": -0.73, "ωB97M-V": -0.75}, {"member": "SiMe₃(NMe₂) [(dimethylamino)trimethylsilane]", "r²SCAN+rVV10": -0.62, "rev-vdW-DF2": -0.57, "optB88-vdW": -0.84, "HSE06-D3(BJ)": -0.7, "ωB97M-V": -0.7}], "agreement": {"margin": 0.1, "all methods": {"on_each_member's_sign": {"agree": 3, "disagree": 0}, "on_each_pair's_order": {"agree": 0, "disagree": 0, "too_close_to_tell": 3}}, "rev-vdW-DF2 against r²SCAN+rVV10": {"on_each_member's_sign": {"agree": 3, "disagree": 0}, "on_each_pair's_order": {"agree": 0, "disagree": 0, "too_close_to_tell": 3}, "mean_difference": 0.06, "mean_absolute_difference_as_percent_of_the_mean_size": 9.6, "mean_absolute_difference_in_changes_between_members_as_percent_of_their_mean_size": null}, "optB88-vdW against r²SCAN+rVV10": {"on_each_member's_sign": {"agree": 3, "disagree": 0}, "on_each_pair's_order": {"agree": 0, "disagree": 0, "too_close_to_tell": 3}, "mean_difference": -0.2, "mean_absolute_difference_as_percent_of_the_mean_size": 32.1, "mean_absolute_difference_in_changes_between_members_as_percent_of_their_mean_size": null}, "HSE06-D3(BJ) against r²SCAN+rVV10": {"on_each_member's_sign": {"agree": 3, "disagree": 0}, "on_each_pair's_order": {"agree": 0, "disagree": 0, "too_close_to_tell": 3}, "mean_difference": -0.0767, "mean_absolute_difference_as_percent_of_the_mean_size": 12.3, "mean_absolute_difference_in_changes_between_members_as_percent_of_their_mean_size": null}, "ωB97M-V against r²SCAN+rVV10": {"on_each_member's_sign": {"agree": 3, "disagree": 0}, "on_each_pair's_order": {"agree": 0, "disagree": 0, "too_close_to_tell": 3}, "mean_difference": -0.07, "mean_absolute_difference_as_percent_of_the_mean_size": 11.2, "mean_absolute_difference_in_changes_between_members_as_percent_of_their_mean_size": null}}}, {"quantity": "the energy of the fastest reaction's top on the full layer, from the reactants, in eV", "methods_and_checks": ["Plane-wave PAW DFT on slabs in the DFT code. Learned potentials proposed the structures, r²SCAN+rVV10 converged them, and any other method is a single point on those. Energies have no zero-point terms. Each member has the fastest of its searched reactions, by transition-state theory at 250 °C and 10 Pa, so the sort can change along the series. A product can fall back until its by-product leaves, or until a further step uses it up, which is assumed to take a second. An H atom that splits off an arriving molecule on a metal is assumed not to return. The layer is one packing in a small periodic cell, on an ideal slab, and a missing molecule repeats in every cell. A real layer has a range of gaps, and boundaries and dirt, and can spread aside to make room. A co-reactant can also change it, as by hydrolysing a silane's remaining ligands. So these numbers don't say whether a real film grows. No barrier in a layer has been checked against a measurement. Forty cases on layers were searched again, from another seed and with twice the effort. In r²SCAN+rVV10, 76 bound states moved by 0.06 eV on average (5% of the binding), and three were lower by 0.2 to 0.9 eV. 126 reactions' tops moved by 0.15 eV (13% of their mean distance from the gas's level): 12 were lower by 0.2 to 1.3 eV, and 14 higher by 0.2 to 1.0. So the fastest rate at 250 °C moved over a hundredfold on 17 of 75 faces. Both searches share their potentials and their rules for sites, and can miss the same path. These are calculated steps on ideal slabs, and no forecast of whether or where a film grows, even where the methods agree. A rule that we built on such steps called 22 of 50 published cases of selective deposition rightly (44%), where always saying “no selectivity” gets 25."], "members": [{"member": "AcOH [acetic acid]", "note": "O–H* + RuCpEt(CO)₂ → O–RuEt(CO)₂* + CpH.", "r²SCAN+rVV10": 1.18, "rev-vdW-DF2": 1.23, "optB88-vdW": 0.88, "HSE06-D3(BJ)": 1.21, "ωB97M-V": 1.49}, {"member": "SiMe₂(NMe₂)₂ [bis(dimethylamino)dimethylsilane]", "note": "O–H* + RuCpEt(CO)₂ → O–RuEt(CO)₂* + CpH.", "r²SCAN+rVV10": 1.14, "rev-vdW-DF2": 1.2, "optB88-vdW": 0.81, "HSE06-D3(BJ)": 1.17, "ωB97M-V": 1.4}, {"member": "SiMe₃(NMe₂) [(dimethylamino)trimethylsilane]", "note": "O–H* + RuCpEt(CO)₂ → O–RuEt(CO)₂* + CpH.", "r²SCAN+rVV10": 1.06, "rev-vdW-DF2": 1.11, "optB88-vdW": 0.74, "HSE06-D3(BJ)": 1.08, "ωB97M-V": 1.33}], "agreement": {"margin": 0.1, "all methods": {"on_each_member's_sign": {"agree": 3, "disagree": 0}, "on_each_pair's_order": {"agree": 1, "disagree": 0, "too_close_to_tell": 2}}, "rev-vdW-DF2 against r²SCAN+rVV10": {"on_each_member's_sign": {"agree": 3, "disagree": 0}, "on_each_pair's_order": {"agree": 1, "disagree": 0, "too_close_to_tell": 2}, "mean_difference": 0.0533, "mean_absolute_difference_as_percent_of_the_mean_size": 4.7, "mean_absolute_difference_in_changes_between_members_as_percent_of_their_mean_size": null}, "optB88-vdW against r²SCAN+rVV10": {"on_each_member's_sign": {"agree": 3, "disagree": 0}, "on_each_pair's_order": {"agree": 1, "disagree": 0, "too_close_to_tell": 2}, "mean_difference": -0.317, "mean_absolute_difference_as_percent_of_the_mean_size": 28.1, "mean_absolute_difference_in_changes_between_members_as_percent_of_their_mean_size": null}, "HSE06-D3(BJ) against r²SCAN+rVV10": {"on_each_member's_sign": {"agree": 3, "disagree": 0}, "on_each_pair's_order": {"agree": 1, "disagree": 0, "too_close_to_tell": 2}, "mean_difference": 0.0267, "mean_absolute_difference_as_percent_of_the_mean_size": 2.4, "mean_absolute_difference_in_changes_between_members_as_percent_of_their_mean_size": null}, "ωB97M-V against r²SCAN+rVV10": {"on_each_member's_sign": {"agree": 3, "disagree": 0}, "on_each_pair's_order": {"agree": 1, "disagree": 0, "too_close_to_tell": 2}, "mean_difference": 0.28, "mean_absolute_difference_as_percent_of_the_mean_size": 24.9, "mean_absolute_difference_in_changes_between_members_as_percent_of_their_mean_size": null}}}]}